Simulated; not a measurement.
{"material": "P6₃/mmc MoSe₂(0001) on I4/mmm Tb₂O₂Te(101)", "family": "junctions of semiconductors and insulators", "design": {"substrate": "Tb2O2Te", "film": "MoSe2", "fit": 1}, "method": "One abrupt interface between two stoichiometric slabs in vacuum, at 0 K, with the film strained to the substrate. Indices are on the axes of each space group's standard setting. Each crystal was relaxed beforehand in r²SCAN+rVV10 in VASP. The learned potential PET-MAD ranked its faces and endings, and with D3 chose the arrangement, and but for magnetic metals and some other magnets set the film's thinning and inner displacements and each slab's far face, which DFT holds as they are. r²SCAN+rVV10 in our DFT code (PAW, 480 eV, dipole correction) relaxed up to 6 Å on each side of the interface, and the same atoms of each slab alone, for up to three pairs of endings. The values are those of the pair with the highest work of separation less the cost of its two cuts, which is the potential's less what the bare slabs gain in DFT. Band edges are those of the unstrained bulk crystals in HSE06, plus any spin–orbit shift from r²SCAN in VASP, lined up by the atoms' potentials in each slab's middle, and followed to the interface along any field there.", "check_against_measurements": {"summary": "The valence offsets were compared with published measurements on 103 pairs, whatever face was measured, and the conduction offsets on 40, many of them derived from measured gaps. They were 0.91 and 0.93 eV off (root mean square). Half of the valence offsets were within 0.38 eV, but 19 missed by over 1 eV, and the worst by 3.9 eV. Sorted afterwards, those with a face that is said to be made neutral by a partly filled plane, or with a warning of a field, did no better than predicting no change, and those with a gap of over 6 eV were about 1.2 eV off. The work and the dipole are unchecked. About a fifth of the library was added after this comparison: most of its magnets, ordered alloys and semimetals, every crystal of over 24 atoms, and those with Pr, Nd or a noble gas.", "properties": {"valence offset": {"bar": "missed, with a mean error in a change of 0.92 eV, against a bar of 0.35 and 1.76 for predicting no change", "least_change_taken_as_resolved": "0.95 eV"}, "conduction offset": {"bar": "missed, with a mean error in a change of 0.70 eV, against a bar of 0.35 and 1.42 for predicting no change", "least_change_taken_as_resolved": "0.95 eV"}}}, "known_limit": "Where our DFT code holds a lanthanide's 4f shell in the core, it uses pslibrary's PAW files with an added f projector. That projector was set by agreement with VASP, so a repeat in VASP isn't wholly independent.", "warnings": ["The 4f electrons of Tb are held in the core, as for a trivalent atom, by pslibrary's PAW files with an added f projector that was set by agreement with VASP.", "Nothing tests how far the two crystals would react in time, or whether this interface could be grown. Other faces, endings or oxygen contents can give very different values."], "caution": "Some of these results are doubtful; see the notes after them.", "substrate": {"formula": "Tb2O2Te", "space_group": "I4/mmm", "lattice_lengths_A": [3.917, 3.917, 12.436], "face": "(101)", "cells_in_the_ending": 1, "outer_planes_before_relaxing": "Tb, O at 0.3 Å, Te at 1.3 Å, O at 2.2 Å", "on_the_relaxed_bare_face": "each element's outermost atom lies at a depth of 0.0 Å for Tb, 0.0 Å for O and 1.0 Å for Te", "hse06_gap_eV": 1.76, "r2scan_rvv10_gap_without_spin_orbit_coupling_eV": 1.54, "spin_orbit_coupling_included": true, "bare_ionisation_energy_eV": 3.24, "bare_electron_affinity_eV": 1.48}, "film": {"formula": "MoSe2", "space_group": "P6_3/mmc", "lattice_lengths_A": [3.31, 3.31, 13.126], "face": "(0001)", "cells_in_the_ending": 1, "outer_planes_before_relaxing": "Se, Mo at 1.7 Å", "on_the_relaxed_bare_face": "each element's outermost atom lies at a depth of 0.0 Å for Se and 1.6 Å for Mo", "note": "The lattice lengths are the unstrained crystal's, and the bare levels the strained film's.", "hse06_gap_eV": 1.4, "r2scan_rvv10_gap_without_spin_orbit_coupling_eV": 1.0, "spin_orbit_coupling_included": true, "bare_ionisation_energy_eV": 5.41, "bare_electron_affinity_eV": 4.01}, "fit": "8 cells of MoSe₂(0001) on 3 of Tb₂O₂Te(101), with [14-50] along [1-3-1], in 76.6 Å² and 186 atoms; the film is strained by +2.5% and −1.5% in the plane and +0.0% along its normal", "values": {"valence_offset_eV": -0.98, "conduction_offset_eV": -1.34, "work_of_separation_J_per_m2": 0.51, "shortest_distance_across_A": 3.04, "interface_dipole_eV": 1.19, "alignment": "staggered (type II), with the lower conduction edge in MoSe₂ and the higher valence edge in Tb₂O₂Te"}, "standard_errors": {}, "definitions": {"valence_offset_eV": "The film's valence edge less the substrate's.", "conduction_offset_eV": "The film's conduction edge less the substrate's.", "work_of_separation_J_per_m2": "The energy to part the interface into two relaxed slabs, with the film still strained.", "shortest_distance_across_A": "The shortest distance between an atom of the substrate and one of the film.", "interface_dipole_eV": "How far joining raises the film's levels against the substrate's, from where a common vacuum level puts them."}, "search": ["the learned potential PET-MAD, with D3's dispersion, relaxed 32 placings, and has a work of separation of 0.64 J/m² for this one", "Tb₂O₂Te ends, before relaxing and in one cell of its face, in Tb, O at 0.3 Å, Te at 1.3 Å, O at 2.2 Å", "MoSe₂ ends, before relaxing and in one cell of its face, in Se, Mo at 1.7 Å", "the potential has no spin, and was given Y in place of Tb"], "other_endings": [], "bonding": "shortest distance across 3.04 Å (Se–Tb, the film's atom first); contacts within 1.17 times their covalent radii and 0.7 Å of both atoms' shortest: Se–Tb 6.5 per nm² at 3.04–3.48 Å", "structure": {"cell_A": [[-5.876, -6.519, 0.0], [5.876, -6.519, 0.0], [0.0, 0.0, 60.48]], "symbols": "Tb O Te O Tb Tb O Te O Tb Tb O Te O Tb Tb O Te O Tb Tb O Te O Tb Tb O Te O Tb Tb O Te O Tb Tb O Te O Tb Tb O Te O Tb Tb O Te O Tb Tb O Te O Tb Tb O Te O Tb Tb O Te O Tb Tb O Te O Tb Tb O Te O Tb Tb O Te O Tb Tb O Te O Tb Tb O Te O Tb Se Mo Se Se Mo Se Se Mo Se Se Mo Se Se Mo Se Se Mo Se Se Mo Se Se Mo Se Se Mo Se Se Mo Se Se Mo Se Se Mo Se Se Mo Se Se Mo Se Se Mo Se Se Mo Se Se Mo Se Se Mo Se Se Mo Se Se Mo Se Se Mo Se Se Mo Se Se Mo Se Se Mo Se Se Mo Se Se Mo Se Se Mo Se Se Mo Se Se Mo Se Se Mo Se Se Mo Se Se Mo Se", "substrate_atoms": 90, "positions_from_the_learned_potential_A": [[-1.96, -4.95, 6.93], [0.0, -3.99, 6.94], [3.91, -7.28, 7.9], [-1.96, -4.24, 8.9], [-0.0, -3.19, 9.09], [-1.96, -5.87, 10.44], [0.0, -4.78, 10.71], [3.92, -8.33, 11.64], [-1.96, -5.37, 12.57], [0.0, -4.32, 12.9], [-0.0, -0.48, 14.11], [0.0, -5.95, 14.44], [-1.96, -2.99, 15.37], [0.0, -0.02, 16.31], [0.0, -5.5, 16.64], [-0.0, -1.66, 17.85], [3.92, -7.13, 18.17], [-1.96, -4.17, 19.11], [0.0, -1.2, 20.04], [3.92, -6.67, 20.37], [-0.0, -2.83, 21.58], [3.92, -8.31, 21.91], [-1.97, -5.33, 22.79], [0.0, -2.38, 23.76], [3.92, -7.83, 24.07], [0.01, -3.97, 25.4], [-1.96, -2.94, 25.58], [-1.96, -6.41, 26.58], [0.0, -3.25, 27.48], [-1.96, -2.3, 27.62], [1.96, -4.95, 6.93], [-1.96, -10.51, 6.94], [-3.92, -7.28, 7.9], [1.96, -4.24, 8.9], [-1.96, -9.71, 9.09], [1.96, -5.87, 10.44], [3.92, -4.78, 10.71], [-3.92, -8.33, 11.64], [1.96, -5.37, 12.57], [-1.96, -10.84, 12.9], [-1.96, -7.0, 14.11], [3.92, -5.95, 14.44], [1.96, -2.99, 15.37], [-1.96, -6.54, 16.31], [3.92, -5.5, 16.64], [-1.96, -8.18, 17.85], [-3.92, -7.13, 18.17], [1.96, -4.17, 19.11], [-1.96, -7.72, 20.04], [-3.92, -6.67, 20.37], [-1.96, -9.35, 21.58], [-3.92, -8.31, 21.91], [1.95, -5.33, 22.8], [-1.96, -8.9, 23.76], [-3.92, -7.83, 24.07], [-1.95, -10.48, 25.42], [1.96, -2.93, 25.59], [1.98, -6.42, 26.59], [-1.94, -9.69, 27.49], [1.96, -2.27, 27.62], [0.0, -11.46, 6.93], [1.96, -10.51, 6.94], [-0.0, -7.28, 7.9], [0.0, -10.75, 8.9], [1.96, -9.71, 9.09], [0.0, -12.39, 10.44], [-3.92, -4.78, 10.71], [0.0, -8.33, 11.64], [0.0, -11.88, 12.57], [1.96, -10.84, 12.9], [1.96, -7.0, 14.11], [-3.92, -5.95, 14.44], [0.0, -9.51, 15.37], [1.96, -6.54, 16.31], [-3.92, -5.5, 16.64], [1.96, -8.18, 17.85], [0.0, -7.13, 18.17], [0.0, -10.68, 19.11], [1.96, -7.72, 20.04], [0.0, -6.67, 20.37], [1.96, -9.35, 21.58], [0.0, -8.31, 21.91], [-0.01, -11.85, 22.81], [1.96, -8.9, 23.76], [0.0, -7.83, 24.06], [1.95, -10.49, 25.4], [0.0, -9.45, 25.57], [-0.01, -12.98, 26.58], [1.95, -9.72, 27.49], [0.01, -8.72, 27.58], [-0.55, -0.95, 53.55], [3.38, -7.47, 51.9], [-0.55, -0.96, 50.25], [3.4, -7.47, 46.96], [-0.53, -0.96, 45.31], [3.4, -7.47, 43.66], [-0.53, -0.95, 40.4], [3.4, -7.47, 38.75], [-0.53, -0.95, 37.09], [3.41, -7.48, 33.83], [-0.5, -0.95, 32.2], [3.43, -7.48, 30.54], [2.39, -5.84, 53.55], [0.44, -5.84, 51.9], [2.39, -5.84, 50.25], [0.46, -5.85, 46.96], [2.41, -5.84, 45.31], [0.46, -5.84, 43.66], [2.41, -5.84, 40.4], [0.46, -5.84, 38.75], [2.41, -5.84, 37.09], [0.47, -5.85, 33.84], [2.41, -5.85, 32.19], [0.47, -5.85, 30.53], [-3.49, -5.84, 53.55], [0.44, -12.36, 51.9], [-3.49, -5.84, 50.25], [0.46, -12.36, 46.96], [-3.47, -5.84, 45.31], [0.46, -12.36, 43.66], [-3.47, -5.84, 40.4], [0.46, -12.36, 38.75], [-3.47, -5.84, 37.09], [0.48, -12.36, 33.84], [-3.46, -5.84, 32.18], [0.48, -12.36, 30.54], [-0.55, -10.73, 53.55], [3.38, -4.21, 51.9], [-0.55, -10.73, 50.25], [3.4, -4.22, 46.96], [-0.53, -10.73, 45.31], [3.4, -4.21, 43.66], [-0.53, -10.73, 40.4], [3.4, -4.21, 38.75], [-0.53, -10.73, 37.09], [3.41, -4.23, 33.85], [-0.53, -10.76, 32.2], [3.4, -4.23, 30.55], [-3.49, -9.1, 53.55], [0.44, -2.58, 51.9], [-3.49, -9.1, 50.25], [0.46, -2.59, 46.96], [-3.47, -9.1, 45.31], [0.46, -2.58, 43.66], [-3.47, -9.1, 40.4], [0.46, -2.58, 38.75], [-3.47, -9.1, 37.09], [0.47, -2.59, 33.84], [-3.44, -9.12, 32.21], [0.5, -2.58, 30.57], [2.39, -9.1, 53.55], [0.44, -9.1, 51.9], [2.39, -9.1, 50.25], [0.46, -9.1, 46.96], [2.41, -9.1, 45.31], [0.46, -9.1, 43.66], [2.41, -9.1, 40.4], [0.46, -9.1, 38.75], [2.41, -9.1, 37.09], [0.47, -9.11, 33.83], [2.44, -9.11, 32.18], [0.47, -9.11, 30.58], [-0.55, -7.47, 53.55], [-2.5, -7.47, 51.9], [-0.55, -7.47, 50.25], [-2.47, -7.47, 46.96], [-0.53, -7.47, 45.31], [-2.47, -7.47, 43.66], [-0.53, -7.47, 40.4], [-2.48, -7.47, 38.75], [-0.53, -7.47, 37.09], [-2.46, -7.47, 33.84], [-0.53, -7.46, 32.19], [-2.48, -7.49, 30.55], [-0.55, -4.21, 53.55], [-2.5, -4.21, 51.9], [-0.55, -4.22, 50.25], [-2.47, -4.22, 46.96], [-0.53, -4.21, 45.31], [-2.47, -4.21, 43.66], [-0.53, -4.21, 40.4], [-2.48, -4.21, 38.75], [-0.53, -4.21, 37.09], [-2.46, -4.22, 33.83], [-0.51, -4.22, 32.18], [-2.44, -4.22, 30.52]], "relaxed_positions_A": [[-1.96, -4.95, 6.93], [0.0, -3.99, 6.94], [3.91, -7.28, 7.9], [-1.96, -4.24, 8.9], [-0.0, -3.19, 9.09], [-1.96, -5.87, 10.44], [0.0, -4.78, 10.71], [3.92, -8.33, 11.64], [-1.96, -5.37, 12.57], [0.0, -4.32, 12.9], [0.0, -0.48, 14.11], [0.0, -5.95, 14.44], [-1.96, -2.99, 15.37], [0.0, -0.02, 16.31], [0.0, -5.5, 16.64], [0.0, -1.66, 17.85], [3.92, -7.13, 18.17], [-1.96, -4.17, 19.11], [0.0, -1.2, 20.04], [3.92, -6.67, 20.37], [0.0, -2.83, 21.58], [3.92, -8.31, 21.91], [-1.96, -5.33, 22.83], [0.0, -2.37, 23.78], [3.92, -7.81, 24.08], [0.0, -3.97, 25.41], [-1.96, -2.92, 25.61], [-1.97, -6.4, 26.6], [-0.0, -3.26, 27.51], [-1.96, -2.3, 27.66], [1.96, -4.95, 6.93], [-1.96, -10.51, 6.94], [-3.92, -7.28, 7.9], [1.96, -4.24, 8.9], [-1.96, -9.71, 9.09], [1.96, -5.87, 10.44], [3.92, -4.78, 10.71], [-3.92, -8.33, 11.64], [1.96, -5.37, 12.57], [-1.96, -10.84, 12.9], [-1.96, -7.0, 14.11], [3.92, -5.95, 14.44], [1.96, -2.99, 15.37], [-1.96, -6.54, 16.31], [3.92, -5.5, 16.64], [-1.96, -8.18, 17.85], [-3.92, -7.13, 18.17], [1.96, -4.17, 19.11], [-1.96, -7.72, 20.04], [-3.92, -6.67, 20.37], [-1.96, -9.35, 21.58], [-3.92, -8.31, 21.91], [1.96, -5.33, 22.84], [-1.96, -8.89, 23.78], [-3.92, -7.81, 24.08], [-1.96, -10.48, 25.43], [1.96, -2.91, 25.62], [1.98, -6.41, 26.62], [-1.94, -9.71, 27.53], [1.95, -2.27, 27.67], [0.0, -11.46, 6.93], [1.96, -10.51, 6.94], [-0.0, -7.28, 7.9], [0.0, -10.75, 8.9], [1.96, -9.71, 9.09], [0.0, -12.39, 10.44], [-3.92, -4.78, 10.71], [0.0, -8.33, 11.64], [0.0, -11.88, 12.57], [1.96, -10.84, 12.9], [1.96, -7.0, 14.11], [-3.92, -5.95, 14.44], [0.0, -9.51, 15.37], [1.96, -6.54, 16.31], [-3.92, -5.5, 16.64], [1.96, -8.18, 17.85], [0.0, -7.13, 18.17], [0.0, -10.68, 19.11], [1.96, -7.72, 20.04], [0.0, -6.67, 20.37], [1.96, -9.35, 21.58], [0.0, -8.31, 21.91], [-0.0, -11.86, 22.85], [1.96, -8.89, 23.78], [-0.0, -7.8, 24.06], [1.95, -10.49, 25.42], [-0.0, -9.43, 25.59], [-0.01, -12.96, 26.63], [1.94, -9.74, 27.53], [0.0, -8.72, 27.61], [-0.56, -0.95, 53.53], [3.37, -7.47, 51.88], [-0.56, -0.95, 50.24], [3.39, -7.47, 46.95], [-0.54, -0.95, 45.29], [3.39, -7.47, 43.64], [-0.54, -0.95, 40.39], [3.39, -7.47, 38.73], [-0.54, -0.95, 37.08], [3.43, -7.48, 33.84], [-0.49, -0.94, 32.2], [3.44, -7.47, 30.54], [2.38, -5.84, 53.53], [0.43, -5.84, 51.88], [2.38, -5.84, 50.24], [0.46, -5.84, 46.95], [2.4, -5.84, 45.29], [0.45, -5.84, 43.64], [2.4, -5.84, 40.39], [0.45, -5.84, 38.73], [2.4, -5.84, 37.08], [0.48, -5.85, 33.84], [2.42, -5.85, 32.19], [0.48, -5.84, 30.52], [-3.5, -5.84, 53.53], [0.43, -12.36, 51.88], [-3.5, -5.84, 50.24], [0.46, -12.36, 46.95], [-3.48, -5.84, 45.29], [0.45, -12.36, 43.64], [-3.48, -5.84, 40.39], [0.45, -12.36, 38.73], [-3.48, -5.84, 37.08], [0.5, -12.36, 33.85], [-3.45, -5.84, 32.18], [0.49, -12.36, 30.53], [-0.56, -10.73, 53.53], [3.37, -4.21, 51.88], [-0.56, -10.73, 50.24], [3.39, -4.21, 46.95], [-0.54, -10.73, 45.29], [3.39, -4.21, 43.64], [-0.54, -10.73, 40.39], [3.39, -4.21, 38.73], [-0.54, -10.73, 37.08], [3.42, -4.23, 33.86], [-0.52, -10.75, 32.2], [3.41, -4.23, 30.54], [-3.5, -9.1, 53.53], [0.43, -2.58, 51.88], [-3.5, -9.1, 50.24], [0.46, -2.58, 46.95], [-3.48, -9.1, 45.29], [0.45, -2.58, 43.64], [-3.48, -9.1, 40.39], [0.45, -2.58, 38.73], [-3.48, -9.1, 37.08], [0.49, -2.59, 33.84], [-3.43, -9.11, 32.21], [0.5, -2.57, 30.57], [2.38, -9.1, 53.53], [0.43, -9.1, 51.88], [2.38, -9.1, 50.24], [0.46, -9.1, 46.95], [2.4, -9.1, 45.29], [0.45, -9.1, 43.64], [2.4, -9.1, 40.39], [0.45, -9.1, 38.73], [2.4, -9.1, 37.08], [0.49, -9.1, 33.83], [2.46, -9.11, 32.19], [0.49, -9.11, 30.59], [-0.56, -7.47, 53.53], [-2.5, -7.47, 51.88], [-0.56, -7.47, 50.24], [-2.48, -7.47, 46.95], [-0.54, -7.47, 45.29], [-2.48, -7.47, 43.64], [-0.54, -7.47, 40.39], [-2.48, -7.47, 38.73], [-0.54, -7.47, 37.08], [-2.45, -7.47, 33.84], [-0.52, -7.46, 32.19], [-2.46, -7.48, 30.54], [-0.56, -4.21, 53.53], [-2.5, -4.21, 51.88], [-0.56, -4.21, 50.24], [-2.48, -4.21, 46.95], [-0.54, -4.21, 45.29], [-2.48, -4.21, 43.64], [-0.54, -4.21, 40.39], [-2.48, -4.21, 38.73], [-0.54, -4.21, 37.08], [-2.44, -4.22, 33.84], [-0.5, -4.22, 32.18], [-2.43, -4.22, 30.52]], "largest_force_eV_per_A": 0.026}, "notes_on_the_results": {"warnings": ["The slab of Tb₂O₂Te carries a field, by which its levels are put 0.20 eV higher at the interface than in its middle. The values are less sure for that.", "The joined cell has next to no gap in r²SCAN, so the offsets depend on how the states there are filled."]}, "run_times": ["structure search with the learned potential PET-MAD and D3 (186 atoms): 193 s on 16 vCPUs (AMD EPYC).", "r²SCAN+rVV10 potentials and edges of a bulk crystal in our DFT code, 2 runs (5 to 6 atoms): 5 to 7 s each on 16 vCPUs (AMD EPYC).", "HSE06 band edges of a bulk crystal in our DFT code (5 atoms): 41 s on 16 vCPUs (AMD EPYC).", "HSE06 band edges of a bulk crystal in our DFT code (6 atoms): 9 s on 16 vCPUs (AMD EPYC).", "r²SCAN+rVV10 relaxation of a slab in our DFT code, 3 runs (90 to 186 atoms): 62 to 940 s each on 16 vCPUs (AMD EPYC).", "r²SCAN+rVV10 single point of a slab in our DFT code (186 atoms): 513 s on 60 vCPUs (AMD EPYC).", "r²SCAN+rVV10 single point of a slab in our DFT code, 2 runs (90 to 96 atoms): 113 to 199 s each on 16 vCPUs (AMD EPYC, Intel Xeon)."]}